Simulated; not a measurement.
{"property": "segregation of a dopant, solute or vacancy to a planar fault", "host": "GaN", "host_structure": "wurtzite", "fault": "extrinsic stacking fault on (0 0 0 1)", "guest": "Cd on a site of Ga, at a charge of −1", "series": ["Guests on sites of Ga at the extrinsic stacking fault on (0 0 0 1) in wurtzite GaN"], "definition": "A segregation energy is that of the cell with the guest at a site, less that with it at the reference, 13.9 Å from the fault's middle. A negative one means that the fault binds the guest. The cell has a uniform background of opposite charge, and no free carriers. The record is for this charge alone, which needn't be the stable one. The fault is polar: in r²SCAN an electron's potential energy steps by −0.287 eV across it, as the height rises towards the cation face. So a negative guest lies 0.287 eV higher anywhere below the fault, until free carriers screen the step. Its energies are shifted to count from the crystal on the other side, with the repeated cell's own field taken out. Every method takes r²SCAN's step, so they agree more than they otherwise would.", "method": "r²SCAN, with plane waves and PAW, in a fixed periodic cell of 264 sites, in which the faults lie 29 Å apart and the guest 11.0 Å from its images. The learned potential PET-MAD, which knows no charge, relaxed 24 starts, with the guest or its neighbours pushed off each site. r²SCAN relaxed every atom, from each ideal site, shaken and without symmetry. The plane waves faded out smoothly about a cutoff of 510 eV, with Gaussian smearing of 0.01 eV, and energies are taken to zero width. The k-mesh was 2×2×1, shifted off Γ. The DFT code's search for lower electronic states ran on each final structure, and included magnetic ones. HSE06 and PBEsol repeated the main sites as single points on r²SCAN's structures, at 480 and 480 eV. The structures were scaled by 1.000 for PBEsol, which brings the pure host to that functional's own volume. There is no spin–orbit coupling, and no vibration or temperature. Neighbours are listed out to 2.37 Å, or to 1.22 times the nearest one's distance if that is more.", "known_errors": "No segregation energy has been checked against a measurement. Wider or longer cells moved ten guests' energies by 0.003 eV (3%) on average, and at most by 0.019. A search with about three times the starts, and harder shakes, changed one of 32 cases drawn at random by over 0.01 eV: an interstitial H, by 0.08. None of those guests had a lone pair.", "segregation_energy_on_the_site_nearest_the_fault's_middle_eV": {"r2SCAN": 0.191, "HSE06": 0.185, "PBEsol": 0.182}, "agreement": "The methods agree on the sign. They span 0.009, or 5% of their mean size.", "lowest_site_near_the_fault": {"height_ang": 4.21, "segregation_energy_eV": {"r2SCAN": 0.023, "HSE06": 0.008, "PBEsol": 0.023}}, "sites": [{"height_ang": -0.98, "segregation_energy_eV": {"r2SCAN": 0.191, "HSE06": 0.185, "PBEsol": 0.182}, "r2SCAN": {"without_the_guest": {"stacking": "cubic", "neighbours_ang": "3 N at 1.947, 1 N at 1.953", "bader_charge_e": 1.66}, "neighbours_ang": "3 N at 2.172, 1 N at 2.186", "move_off_the_site_ang": 0.01, "bader_charge_e": 0.99, "gap_on_a_mesh_that_misses_the_band_edges_eV": 2.46}}, {"height_ang": 1.62, "segregation_energy_eV": {"r2SCAN": 0.085, "HSE06": 0.07, "PBEsol": 0.083}, "r2SCAN": {"without_the_guest": {"stacking": "cubic", "neighbours_ang": "3 N at 1.947, 1 N at 1.953", "bader_charge_e": 1.66}, "neighbours_ang": "3 N at 2.172, 1 N at 2.189", "move_off_the_site_ang": 0.01, "bader_charge_e": 0.99, "gap_on_a_mesh_that_misses_the_band_edges_eV": 2.56}}, {"height_ang": -3.57, "segregation_energy_eV": {"r2SCAN": 0.266}, "r2SCAN": {"without_the_guest": {"stacking": "cubic", "neighbours_ang": "3 N at 1.946, 1 N at 1.954", "bader_charge_e": 1.66}, "neighbours_ang": "4 N at 2.180", "move_off_the_site_ang": 0.02, "bader_charge_e": 1.0, "gap_on_a_mesh_that_misses_the_band_edges_eV": 2.4}}, {"height_ang": 4.21, "segregation_energy_eV": {"r2SCAN": 0.023, "HSE06": 0.008, "PBEsol": 0.023}, "r2SCAN": {"without_the_guest": {"stacking": "hexagonal", "neighbours_ang": "4 N at 1.949", "bader_charge_e": 1.66}, "neighbours_ang": "3 N at 2.171, 1 N at 2.187", "move_off_the_site_ang": 0.0, "bader_charge_e": 0.99, "gap_on_a_mesh_that_misses_the_band_edges_eV": 2.62}}, {"height_ang": 11.99, "segregation_energy_eV": {"r2SCAN": 0.0}, "r2SCAN": {"without_the_guest": {"stacking": "hexagonal", "neighbours_ang": "4 N at 1.948", "bader_charge_e": 1.67}, "neighbours_ang": "4 N at 2.180", "move_off_the_site_ang": 0.02, "bader_charge_e": 1.01, "gap_on_a_mesh_that_misses_the_band_edges_eV": 2.48}}, {"height_ang": -13.94, "role": "the reference", "stands_at_eV": 0.287, "r2SCAN": {"without_the_guest": {"stacking": "hexagonal", "neighbours_ang": "4 N at 1.948", "bader_charge_e": 1.67}, "neighbours_ang": "4 N at 2.180", "move_off_the_site_ang": 0.02, "bader_charge_e": 1.01, "gap_on_a_mesh_that_misses_the_band_edges_eV": 2.43}}], "clean_fault_r2SCAN": {"energy_mJ_per_m2": 78.7, "expansion_along_the_normal_ang": 0.013, "volume_for_each_site_ang3": 11.38}, "perfect_crystal_r2SCAN": {"space_group": "P6_3mc (186)", "unstrained_cell_to_which_the_indices_refer": {"a_ang": 3.184, "b_ang": 3.184, "c_ang": 5.184, "alpha": 90.0, "beta": 90.0, "gamma": 120.0}, "bulk_modulus_at_fixed_shape_and_sites_GPa": 197, "unstrained_gap_eV": 2.37}, "structures_r2SCAN": {"about": "The atoms are those nearest the guest, in Å from it, with z along the fault's normal.", "cell_ang": [[9.551, -5.514, 0.0], [0.0, 11.029, 0.0], [0.0, 0.0, 28.526]], "at_a_height_of_-0.98_ang": ["Cd 0.000 0.000 0.000", "N -1.773 -1.023 -0.725", "N 0.000 2.047 -0.725", "N 1.773 -1.024 -0.725", "N 0.000 0.000 2.186", "Ga 1.596 0.922 2.621", "Ga 0.000 -1.844 2.621", "Ga -1.597 0.922 2.621", "Ga 1.593 2.785 -0.015", "Ga 3.208 -0.013 -0.015", "Ga -1.615 -2.772 -0.015", "Ga 1.615 -2.772 -0.015", "Ga -3.208 -0.013 -0.015", "Ga -1.593 2.785 -0.015", "Ga -1.616 -0.933 -2.615", "Ga 0.000 1.866 -2.615", "Ga 1.616 -0.933 -2.615"], "at_the_reference": ["Cd 0.000 0.000 0.000", "N -1.777 -1.026 -0.733", "N 1.777 -1.026 -0.733", "N 0.000 2.052 -0.733", "N 0.000 0.000 2.183", "Ga 1.599 -0.923 2.611", "Ga -1.600 -0.923 2.611", "Ga 0.000 1.847 2.611", "Ga 1.591 2.786 -0.022", "Ga 3.208 -0.015 -0.022", "Ga -1.617 -2.770 -0.022", "Ga 1.617 -2.770 -0.022", "Ga -3.208 -0.015 -0.022", "Ga -1.591 2.786 -0.022", "Ga -1.615 -0.932 -2.619", "Ga 1.614 -0.932 -2.619", "Ga 0.000 1.865 -2.619", "N 0.000 0.000 -3.243"]}, "run_times": ["r²SCAN relaxation of the perfect crystal, in the DFT code (4 atoms): 12 s on 8 vCPUs (AMD EPYC).", "r²SCAN relaxation of a fault, with single points of it and of the perfect crystal, in the DFT code, 2 runs (22 to 42 atoms): 70 to 102 s each on 16 vCPUs (AMD EPYC).", "a search of a guest's sites and forms on the learned potential PET-MAD (264 atoms): 121 s on 16 vCPUs (AMD EPYC).", "r²SCAN runs of the wide cell without a guest, in the DFT code, 2 runs (264 atoms): 40 to 280 s each on 16 vCPUs (AMD EPYC, Intel Xeon).", "r²SCAN relaxation and single point of a guest at one site, in the DFT code, 6 runs (264 atoms): 569 to 871 s each on 16 vCPUs (AMD EPYC, Intel Xeon).", "HSE06 single points on r²SCAN's structures, in the DFT code (264 atoms): 122 s on one H100.", "PBEsol search for the perfect crystal's volume, in the DFT code (4 atoms): 4 s on 8 vCPUs (AMD EPYC).", "PBEsol single points on r²SCAN's structures, in the DFT code, 4 runs (264 atoms): 237 to 411 s each on 16 vCPUs (AMD EPYC, Intel Xeon, Intel Xeon 6975P-C)."]}